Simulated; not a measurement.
{"formula": "Ca3Ga2Bi4", "space_group": "C2/c", "property": "plasma frequency and Fermi velocity", "method": {"name": "r²SCAN+rVV10", "program": "The DFT code and BoltzTraP2 26.3.1", "known_error": "In our tests on 28 metals, its plasma frequencies missed the measured ones by 13% in the median and were mostly too high, most of all in the magnets Fe and FeSn, at 1.7 and 2.6 times the measured."}, "notes": ["BoltzTraP2 interpolated the bands from 2144 irreducible k-points. The sums over the Fermi surface are at 300 K, without spin–orbit coupling. The plasma frequency is Drude's, unscreened. All electrons are taken to have one mean free path λ, which isn't calculated. Correlations that make electrons heavier are left out."], "caution": "Some of these results are doubtful; see the notes after them.", "values": {"plasma_frequency_eV": 0.28, "rms_fermi_velocity_1e5_m_per_s": 2.17, "resistivity_times_mean_free_path_1e-16_ohm_m2": null, "lowest_plasma_frequency_eV": 0.2, "highest_plasma_frequency_eV": 0.36, "resistivity_times_mean_free_path_along_best_axis_1e-16_ohm_m2": null, "resistivity_times_mean_free_path_along_worst_axis_1e-16_ohm_m2": null}, "structure": {"cell": {"a": 14.027, "b": 11.134, "c": 7.179, "beta": 93.39}, "sites": [["Ca", "4e", 0, 0.1049, 0.25], ["Ca", "8f", 0.127, 0.3817, 0.011], ["Ga", "8f", 0.2059, 0.1145, 0.585], ["Bi", "8f", 0.1078, 0.3289, 0.4948], ["Bi", "8f", 0.1446, 0.0982, 0.9354]], "relaxed_in": "r²SCAN+rVV10", "starting_structure": "a guess, made by putting other elements into another crystal's structure, and relaxing or resizing it with learned potentials"}, "ground_state": {"method": "r²SCAN+rVV10", "program": "dft", "energy_above_hull_meV_per_atom": 68, "magnetic_order": "none"}, "notes_on_the_results": {"notes": ["The plasma frequency is 0.36 eV at 24° from the normal to the ab plane, 0.26 along b and 0.20 at 2° from [10−1], with a root mean square of 0.28. On their own k-mesh, these sums have 0.020 states per eV and atom at the Fermi level.", "The resistivity times λ is 1000 × 10⁻¹⁶ Ω m² at 21° from the normal to the ab plane, 1600 along b and 2400 at 6° from [10−1], with a harmonic mean of 1500. A product of over 999 isn't given as a value, since it is only rough, and the k-mesh's noise can make it far too low.", "In this method it has few carriers, whose number rests on a slight overlap of the bands, so these figures are only rough.", "The remaining notes are on the crystal's structure and ground state.", "The ground state's bands, in r²SCAN+rVV10, touch or overlap only slightly, and that functional can close a real gap.", "Spin–orbit coupling takes the ground state's density of states at the Fermi level from 0.03 to 0.11 per eV per atom."]}, "run_times": {"this_property": ["r²SCAN+rVV10 single point with band energies, 10 runs (18 atoms, 48 k-points): from 36 s (bands at 44 k-points) to 3.4 min (bands at 1,072 k-points) on 16 vCPUs (Intel Xeon), summing to 16 min.", "BoltzTraP2, band interpolation and Boltzmann transport, 5 runs (18 atoms, 4 bands): from 2 s (113 irreducible k-points) to 23 s (2,144 irreducible k-points) on 4 vCPUs (AMD EPYC), summing to 34 s.", "Together these used 4.3 vCPU-hours."]}}